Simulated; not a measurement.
{"formula": "K2CrP2S7", "space_group": "C2/m", "property": "Bader charges", "method": {"name": "r²SCAN+rVV10, with Bader's analysis of the density", "program": "our DFT code", "known_error": "In our tests on over 100 crystals, our DFT code's and VASP's mean charges of an element differed by 0.01 e in the median, and by about 0.3 e at most, in perchlorates, where our DFT code's match a calculation with all the electrons."}, "notes": ["Sites are numbered by element in the order of the structure's list, and are given only where an element's atoms differ by 0.05 e or more.", "A Bader charge is not an oxidation state: in a salt it's usually smaller, and in an alloy it also counts how the atoms share the space.", "Our own script averages the atoms' charges, and gives any maximum of the density on a bond between two like atoms of a non-metal or metalloid to those atoms.", "The remaining notes are on the crystal's structure and ground state.", "Without a U, the gap in r²SCAN+rVV10 of a compound with moments on an open d shell can be several times too narrow.", "r²SCAN+rVV10 can choose the wrong magnetic order, or give one to a crystal that really has none."], "values": {"mean_charges_e": {"K": 0.85, "Cr": 1.42, "P": 1.53, "S": -0.88}, "charges_of_unlike_sites_e": {"P1": 1.41, "P2": 1.65, "S1": -0.95, "S2": -0.98, "S3": -0.8, "S4": -0.86, "S5": -0.87}, "mean_basin_volumes_Å3": {"K": 21.6, "Cr": 9.9, "P": 10.5, "S": 30.5}}, "structure": {"cell": {"a": 14.263, "b": 10.22, "c": 8.447, "beta": 109.52}, "sites": [["K", "8j", 0.1695, 0.2236, 0.6657], ["Cr", "4g", 0, 0.3221, 0], ["P", "4i", 0.0593, 0, 0.9409], ["P", "4i", 0.3916, 0, 0.6875], ["S", "4i", 0.0064, 0, 0.6925], ["S", "4i", 0.2658, 0, 0.4927], ["S", "4i", 0.3748, 0, 0.9286], ["S", "8j", 0.03, 0.3309, 0.2967], ["S", "8j", 0.136, 0.1676, 0.0387]], "relaxed_in": "r²SCAN+rVV10", "starting_structure": "a guess, made by putting other elements into another crystal's structure, and relaxing or resizing it with learned potentials"}, "ground_state": {"method": "r²SCAN+rVV10", "program": "our DFT code", "energy_above_hull_meV_per_atom": 0, "magnetic_order": "antiferromagnetic"}, "run_times": {"this_property": ["Our DFT code, r²SCAN+rVV10 single point with Bader charges (48 atoms, 36 k-points, spin-polarised): 2.8 min on 16 vCPUs (Intel Xeon)."]}}